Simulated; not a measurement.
{"formula": "K5CoPoO2", "space_group": "P4/mmm", "property": "magnetic ground state among collinear orders", "method": {"name": "r²SCAN+rVV10", "program": "dft", "known_error": "On insulators without a U in our tests, it told rightly whether a magnet has a net moment or is an antiferromagnet in 124 of 135, missed measured ordered moments by 0.4 μB on average, and gave an order to 9 of 22 that really have none."}, "notes": ["The moments are spins alone, and a site's is that within a sphere whose radius is about 0.4 of its atom's shortest bond.", "The values with spin–orbit coupling rest on a further run, with no atom moved and the spins started along c. All the others leave it out.", "Nearly all the compounds of Po from which the hull is built are copies of like elements' compounds, so a missing competing phase is likelier than usual.", "Without a U, the gap in r²SCAN+rVV10 of a compound with moments on an open d shell can be several times too narrow."], "caution": "Some of these results are doubtful; see the notes after them.", "structure": {"cell": {"a": 5.404, "c": 8.866}, "sites": [["K", "1a", 0, 0, 0], ["K", "4i", 0, 0.5, 0.2773], ["Co", "1b", 0, 0, 0.5], ["Po", "1c", 0.5, 0.5, 0], ["O", "2g", 0, 0, 0.3043]], "relaxed_in": "r²SCAN+rVV10", "starting_structure": "a guess, made by putting other elements into another crystal's structure, with its cell estimated from like compounds, by learned potentials and a fit to DFT's volumes"}, "values": {"magnetic_order": "antiferromagnetic", "kind_of_order_is_decided_in_this_method": true, "net_moment_μB_per_formula_unit": 0.0, "site_moments_μB": {"Co": [1.68, -1.68], "O": [0.16, -0.16]}, "with_spin_orbit": {"sizes_of_spin_moments_μB": {"Co": 1.68, "O": 0.16}}, "without_it_on_the_same_k_points": {"sizes_of_spin_moments_μB": {"Co": 1.68, "O": 0.16}}, "list_of_orders": [{"order": "the ground state's order (spins opposed in all of the Co–Co pairs at 5.40 Å and none at 8.87 Å)", "energy_meV_per_magnetic_atom": -4.6}, {"order": "spins opposed in all of the Co–Co pairs at 5.40 Å and all at 8.87 Å", "energy_meV_per_magnetic_atom": -4.6}, {"order": "spins opposed in half of the Co–Co pairs at 5.40 Å and all at 8.87 Å", "energy_meV_per_magnetic_atom": -3.4}, {"order": "spins opposed in half of the Co–Co pairs at 5.40 Å and none at 8.87 Å", "energy_meV_per_magnetic_atom": -3.4}, {"order": "parallel spins", "energy_meV_per_magnetic_atom": 0}]}, "ground_state": {"method": "r²SCAN+rVV10", "program": "dft", "energy_above_hull_meV_per_atom": 0}, "notes_on_the_results": {"notes": ["By their coarse meshes of k-points, the list's energies can be several meV off.", "Spins are opposed in all of the Co–Co pairs at 5.40 Å and in none at 7.64 Å. The spins form alternating (110) layers, 3.8 Å apart.", "This is the lowest state found from seven collinear starts. The list's distances and energies, per Co, are from rougher runs with fewer k-points, on the structure relaxed from parallel spins. With the full k-points, and relaxed only where that promised a gain, this state lies 4.5 meV per Co below parallel spins. Relaxing this order promised next to no gain, so its structure is the one to which the parallel start relaxed. The list leaves out further states, from −0.2 up."]}}